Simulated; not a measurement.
{"series": "Adsorption of the fluoromethanes on fluorinated anatase TiO₂(101), with 5.2 terminal F and 5.2 bridging F per nm²", "what_changes": "the number of F", "about": "These values are gathered from the members' own records, and the series may have further members that aren't given here. A pair of members is compared in the methods that have both. The methods disagree on it if two put it in opposite orders, each by more than any stated margin, and it's otherwise too close to tell if one is within that margin. Signs are counted likewise. A percentage is null where the mean size is within the margin. Agreement between methods doesn't show that they're right.", "quantities": [{"quantity": "adsorption energy, in eV", "methods_and_checks": ["Plane-wave PAW DFT, with one adsorbate in a periodic slab's cell. A learned potential proposed the poses, r²SCAN+rVV10 relaxed the best, and the other functionals took its lowest structure, which they relaxed again on metals and left as it was elsewhere, so another form may be lower in them. Each value is for the lowest structure found in which the adsorbate stays whole, counted from the clean slab and the free adsorbate, and is negative for binding. A member that reacted in every start, or in effect in its lowest structure, is missing. Reactions weren't searched for and no barrier was calculated, so a member with no remark on a lower product may be only metastable too. Members can also differ in their cell, as each one's coverage shows, and unlike surfaces in their slab's thickness and in how fully they're ended."], "members": [{"member": "CH4", "note": "0.9 per nm²; no bond to the surface; its class is unchecked against measurements", "r²SCAN+rVV10": -0.13, "rev-vdW-DF2": -0.1, "RPBE-D3": -0.14, "HSE06-D3": -0.16, "ωB97M-V": -0.13}, {"member": "CHF3", "note": "0.9 per nm²; no bond to the surface; its class is unchecked against measurements", "r²SCAN+rVV10": -0.26, "rev-vdW-DF2": -0.17, "RPBE-D3": -0.14, "HSE06-D3": -0.2, "ωB97M-V": -0.23}, {"member": "CF4", "note": "0.9 per nm²; no bond to the surface; its class is unchecked against measurements", "r²SCAN+rVV10": -0.24, "rev-vdW-DF2": -0.14, "RPBE-D3": -0.12, "HSE06-D3": -0.17, "ωB97M-V": -0.21}], "agreement": {"margin": 0.05, "all methods": {"on_each_member's_sign": {"agree": 3, "disagree": 0}, "on_each_pair's_order": {"agree": 0, "disagree": 0, "too_close_to_tell": 3}}, "rev-vdW-DF2 against r²SCAN+rVV10": {"on_each_member's_sign": {"agree": 3, "disagree": 0}, "on_each_pair's_order": {"agree": 1, "disagree": 0, "too_close_to_tell": 2}, "mean_difference": 0.0733, "mean_absolute_difference_as_percent_of_the_mean_size": 34.9, "mean_absolute_difference_in_changes_between_members_as_percent_of_their_mean_size": 53.8}, "RPBE-D3 against r²SCAN+rVV10": {"on_each_member's_sign": {"agree": 3, "disagree": 0}, "on_each_pair's_order": {"agree": 0, "disagree": 0, "too_close_to_tell": 3}, "mean_difference": 0.0767, "mean_absolute_difference_as_percent_of_the_mean_size": 39.7, "mean_absolute_difference_in_changes_between_members_as_percent_of_their_mean_size": 100.0}, "HSE06-D3 against r²SCAN+rVV10": {"on_each_member's_sign": {"agree": 3, "disagree": 0}, "on_each_pair's_order": {"agree": 0, "disagree": 0, "too_close_to_tell": 3}, "mean_difference": 0.0333, "mean_absolute_difference_as_percent_of_the_mean_size": 25.4, "mean_absolute_difference_in_changes_between_members_as_percent_of_their_mean_size": 76.9}, "ωB97M-V against r²SCAN+rVV10": {"on_each_member's_sign": {"agree": 3, "disagree": 0}, "on_each_pair's_order": {"agree": 2, "disagree": 0, "too_close_to_tell": 1}, "mean_difference": 0.02, "mean_absolute_difference_as_percent_of_the_mean_size": 9.5, "mean_absolute_difference_in_changes_between_members_as_percent_of_their_mean_size": 23.1}}}]}